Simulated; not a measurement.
{"series": "Interstitials diffusing along the (211) twin boundary of CuAl2 (θ phase)", "what_changes": "the moving element", "about": "These values are gathered from the members' own records, and the series may have further members that aren't given here. A pair of members is compared in the methods that have both. The methods disagree on it if two put it in opposite orders, each by more than any stated margin, and it's otherwise too close to tell if one is within that margin. Signs are counted likewise. A percentage is null where the mean size is within the margin. Agreement between methods doesn't show that they're right.", "quantities": [{"quantity": "migration barrier in the easiest direction, in eV", "methods_and_checks": ["r²SCAN forms and saddles in the DFT code, from a learned potential's search, with the other methods as single points on those structures, scaled to their own lattices. They're at 0 K, with one defect in a small periodic cell. Each migration barrier counts from the lowest state in its own cell, so a boundary that binds the mover can have a higher one than the crystal and still carry more. A migration barrier leaves out the cost of forming the defect. Antisites weren't sought beside a guest, while one of the host's own defects stands for any small group that was found with that atom less or more. Too few measurements could be compared to pass or fail our migration barriers in conducting compounds. The mean error of r²SCAN was 1.56 eV for 3 loosely measured activation energies of guests in films of TiN (205% of their size, with all of ours too high). Such measurements disagree widely, and a film may have open gaps between its grains."], "members": [{"member": "H as an interstitial", "r²SCAN": 0.58, "PBEsol": 0.45, "RPBE": 0.48}, {"member": "B as an interstitial", "r²SCAN": 1.34, "PBEsol": 1.31, "RPBE": 1.16}, {"member": "C as an interstitial", "r²SCAN": 0.99, "PBEsol": 0.95, "RPBE": 0.75}, {"member": "N as an interstitial", "r²SCAN": 1.68, "PBEsol": 1.55, "RPBE": 1.45}, {"member": "O as an interstitial", "r²SCAN": 1.65, "PBEsol": 1.54, "RPBE": 1.41}, {"member": "F as an interstitial", "r²SCAN": 1.54, "PBEsol": 1.35, "RPBE": 1.28}, {"member": "the Al interstitial", "note": "At the boundary its lowest form is Al on Cu and what that has displaced, which in r²SCAN is 0.69 eV under the lowest listed one with no antisite. In the perfect crystal its lowest form is Al on Cu and what that has displaced, which in r²SCAN is 0.69 eV under the lowest listed one with no antisite. For the Al interstitial, at the boundary: its lowest form has an atom on another element's site, and might come apart. For the Al interstitial, at the boundary: its highest hop along [01-1] moves 5 atoms at once, by 7.6 Å in all, in a cell only 8.4 Å wide, so its barrier may depend on that width.", "r²SCAN": 1.19, "PBEsol": 1.14, "RPBE": 0.97}, {"member": "the Cu interstitial", "r²SCAN": 1.25, "PBEsol": 1.19, "RPBE": 0.98}], "agreement": {"margin": 0.05, "all methods": {"on_each_member's_sign": {"agree": 8, "disagree": 0}, "on_each_pair's_order": {"agree": 25, "disagree": 0, "too_close_to_tell": 3}}, "PBEsol against r²SCAN": {"on_each_member's_sign": {"agree": 8, "disagree": 0}, "on_each_pair's_order": {"agree": 25, "disagree": 0, "too_close_to_tell": 3}, "mean_difference": -0.0925, "mean_absolute_difference_as_percent_of_the_mean_size": 7.2, "mean_absolute_difference_in_changes_between_members_as_percent_of_their_mean_size": 15.3}, "RPBE against r²SCAN": {"on_each_member's_sign": {"agree": 8, "disagree": 0}, "on_each_pair's_order": {"agree": 26, "disagree": 0, "too_close_to_tell": 2}, "mean_difference": -0.218, "mean_absolute_difference_as_percent_of_the_mean_size": 17.0, "mean_absolute_difference_in_changes_between_members_as_percent_of_their_mean_size": 13.7}}}, {"quantity": "segregation energy of the lowest state, in eV (negative where it's bound)", "methods_and_checks": ["r²SCAN forms and saddles in the DFT code, from a learned potential's search, with the other methods as single points on those structures, scaled to their own lattices. They're at 0 K, with one defect in a small periodic cell. Each migration barrier counts from the lowest state in its own cell, so a boundary that binds the mover can have a higher one than the crystal and still carry more. A migration barrier leaves out the cost of forming the defect. Antisites weren't sought beside a guest, while one of the host's own defects stands for any small group that was found with that atom less or more. Too few measurements could be compared to pass or fail our migration barriers in conducting compounds. The mean error of r²SCAN was 1.56 eV for 3 loosely measured activation energies of guests in films of TiN (205% of their size, with all of ours too high). Such measurements disagree widely, and a film may have open gaps between its grains."], "members": [{"member": "H as an interstitial", "r²SCAN": -0.12, "PBEsol": -0.11, "RPBE": -0.05}, {"member": "B as an interstitial", "r²SCAN": -0.62, "PBEsol": -0.64, "RPBE": -0.52}, {"member": "C as an interstitial", "r²SCAN": -0.2, "PBEsol": -0.31, "RPBE": -0.14}, {"member": "N as an interstitial", "r²SCAN": -0.22, "PBEsol": -0.24, "RPBE": -0.24}, {"member": "O as an interstitial", "r²SCAN": -0.39, "PBEsol": -0.41, "RPBE": -0.39}, {"member": "F as an interstitial", "r²SCAN": -0.47, "PBEsol": -0.42, "RPBE": -0.38}, {"member": "the Al interstitial", "note": "At the boundary its lowest form is Al on Cu and what that has displaced, which in r²SCAN is 0.69 eV under the lowest listed one with no antisite. In the perfect crystal its lowest form is Al on Cu and what that has displaced, which in r²SCAN is 0.69 eV under the lowest listed one with no antisite. For the Al interstitial, at the boundary: its lowest form has an atom on another element's site, and might come apart. For the Al interstitial, at the boundary: its highest hop along [01-1] moves 5 atoms at once, by 7.6 Å in all, in a cell only 8.4 Å wide, so its barrier may depend on that width. For the Al interstitial, in the perfect crystal: its lowest form has an atom on another element's site, and might come apart.", "r²SCAN": -0.74, "PBEsol": -0.7, "RPBE": -0.59}, {"member": "the Cu interstitial", "r²SCAN": -0.82, "PBEsol": -0.78, "RPBE": -0.68}], "agreement": {"margin": 0.05, "all methods": {"on_each_member's_sign": {"agree": 7, "disagree": 0, "too_close_to_tell": 1}, "on_each_pair's_order": {"agree": 26, "disagree": 1, "too_close_to_tell": 1}}, "PBEsol against r²SCAN": {"on_each_member's_sign": {"agree": 8, "disagree": 0}, "on_each_pair's_order": {"agree": 26, "disagree": 0, "too_close_to_tell": 2}, "mean_difference": -0.00375, "mean_absolute_difference_as_percent_of_the_mean_size": 8.7, "mean_absolute_difference_in_changes_between_members_as_percent_of_their_mean_size": 18.4}, "RPBE against r²SCAN": {"on_each_member's_sign": {"agree": 7, "disagree": 0, "too_close_to_tell": 1}, "on_each_pair's_order": {"agree": 26, "disagree": 0, "too_close_to_tell": 2}, "mean_difference": 0.0737, "mean_absolute_difference_as_percent_of_the_mean_size": 17.6, "mean_absolute_difference_in_changes_between_members_as_percent_of_their_mean_size": 22.9}}}, {"quantity": "migration barrier in the easiest direction less the perfect crystal's, in eV", "methods_and_checks": ["r²SCAN forms and saddles in the DFT code, from a learned potential's search, with the other methods as single points on those structures, scaled to their own lattices. They're at 0 K, with one defect in a small periodic cell. Each migration barrier counts from the lowest state in its own cell, so a boundary that binds the mover can have a higher one than the crystal and still carry more. A migration barrier leaves out the cost of forming the defect. Antisites weren't sought beside a guest, while one of the host's own defects stands for any small group that was found with that atom less or more. Too few measurements could be compared to pass or fail our migration barriers in conducting compounds. The mean error of r²SCAN was 1.56 eV for 3 loosely measured activation energies of guests in films of TiN (205% of their size, with all of ours too high). Such measurements disagree widely, and a film may have open gaps between its grains."], "members": [{"member": "H as an interstitial", "r²SCAN": 0.48, "PBEsol": 0.45, "RPBE": 0.36}, {"member": "B as an interstitial", "r²SCAN": 1.06, "PBEsol": 1.04, "RPBE": 0.9}, {"member": "C as an interstitial", "r²SCAN": 0.14, "PBEsol": 0.23, "RPBE": -0.03}, {"member": "N as an interstitial", "r²SCAN": -0.09, "PBEsol": -0.01, "RPBE": -0.04}, {"member": "O as an interstitial", "r²SCAN": 0.29, "PBEsol": 0.36, "RPBE": 0.33}, {"member": "F as an interstitial", "r²SCAN": 1.28, "PBEsol": 1.11, "RPBE": 1.01}, {"member": "the Al interstitial", "note": "At the boundary its lowest form is Al on Cu and what that has displaced, which in r²SCAN is 0.69 eV under the lowest listed one with no antisite. In the perfect crystal its lowest form is Al on Cu and what that has displaced, which in r²SCAN is 0.69 eV under the lowest listed one with no antisite. For the Al interstitial, at the boundary: its lowest form has an atom on another element's site, and might come apart. For the Al interstitial, at the boundary: its highest hop along [01-1] moves 5 atoms at once, by 7.6 Å in all, in a cell only 8.4 Å wide, so its barrier may depend on that width. For the Al interstitial, in the perfect crystal: its lowest form has an atom on another element's site, and might come apart.", "r²SCAN": 0.3, "PBEsol": 0.26, "RPBE": 0.25}, {"member": "the Cu interstitial", "r²SCAN": 0.5, "PBEsol": 0.51, "RPBE": 0.38}], "agreement": {"margin": 0.05, "all methods": {"on_each_member's_sign": {"agree": 6, "disagree": 0, "too_close_to_tell": 2}, "on_each_pair's_order": {"agree": 22, "disagree": 0, "too_close_to_tell": 6}}, "PBEsol against r²SCAN": {"on_each_member's_sign": {"agree": 7, "disagree": 0, "too_close_to_tell": 1}, "on_each_pair's_order": {"agree": 25, "disagree": 0, "too_close_to_tell": 3}, "mean_difference": -0.00125, "mean_absolute_difference_as_percent_of_the_mean_size": 12.3, "mean_absolute_difference_in_changes_between_members_as_percent_of_their_mean_size": 18.3}, "RPBE against r²SCAN": {"on_each_member's_sign": {"agree": 6, "disagree": 0, "too_close_to_tell": 2}, "on_each_pair's_order": {"agree": 23, "disagree": 0, "too_close_to_tell": 5}, "mean_difference": -0.1, "mean_absolute_difference_as_percent_of_the_mean_size": 23.7, "mean_absolute_difference_in_changes_between_members_as_percent_of_their_mean_size": 24.1}}}, {"quantity": "activation energy of that mover's dilute flux in the easiest direction less the perfect crystal's, in eV (with the segregation energy counted)", "methods_and_checks": ["r²SCAN forms and saddles in the DFT code, from a learned potential's search, with the other methods as single points on those structures, scaled to their own lattices. They're at 0 K, with one defect in a small periodic cell. Each migration barrier counts from the lowest state in its own cell, so a boundary that binds the mover can have a higher one than the crystal and still carry more. A migration barrier leaves out the cost of forming the defect. Antisites weren't sought beside a guest, while one of the host's own defects stands for any small group that was found with that atom less or more. Too few measurements could be compared to pass or fail our migration barriers in conducting compounds. The mean error of r²SCAN was 1.56 eV for 3 loosely measured activation energies of guests in films of TiN (205% of their size, with all of ours too high). Such measurements disagree widely, and a film may have open gaps between its grains."], "members": [{"member": "H as an interstitial", "r²SCAN": 0.36, "PBEsol": 0.34, "RPBE": 0.31}, {"member": "B as an interstitial", "r²SCAN": 0.44, "PBEsol": 0.4, "RPBE": 0.38}, {"member": "C as an interstitial", "r²SCAN": -0.06, "PBEsol": -0.08, "RPBE": -0.17}, {"member": "N as an interstitial", "r²SCAN": -0.31, "PBEsol": -0.24, "RPBE": -0.29}, {"member": "O as an interstitial", "r²SCAN": -0.11, "PBEsol": -0.05, "RPBE": -0.06}, {"member": "F as an interstitial", "r²SCAN": 0.81, "PBEsol": 0.69, "RPBE": 0.63}, {"member": "the Al interstitial", "note": "At the boundary its lowest form is Al on Cu and what that has displaced, which in r²SCAN is 0.69 eV under the lowest listed one with no antisite. In the perfect crystal its lowest form is Al on Cu and what that has displaced, which in r²SCAN is 0.69 eV under the lowest listed one with no antisite. For the Al interstitial, at the boundary: its lowest form has an atom on another element's site, and might come apart. For the Al interstitial, at the boundary: its highest hop along [01-1] moves 5 atoms at once, by 7.6 Å in all, in a cell only 8.4 Å wide, so its barrier may depend on that width. For the Al interstitial, in the perfect crystal: its lowest form has an atom on another element's site, and might come apart.", "r²SCAN": -0.44, "PBEsol": -0.44, "RPBE": -0.34}, {"member": "the Cu interstitial", "r²SCAN": -0.31, "PBEsol": -0.27, "RPBE": -0.29}], "agreement": {"margin": 0.05, "all methods": {"on_each_member's_sign": {"agree": 7, "disagree": 0, "too_close_to_tell": 1}, "on_each_pair's_order": {"agree": 24, "disagree": 0, "too_close_to_tell": 4}}, "PBEsol against r²SCAN": {"on_each_member's_sign": {"agree": 7, "disagree": 0, "too_close_to_tell": 1}, "on_each_pair's_order": {"agree": 26, "disagree": 0, "too_close_to_tell": 2}, "mean_difference": -0.00375, "mean_absolute_difference_as_percent_of_the_mean_size": 13.0, "mean_absolute_difference_in_changes_between_members_as_percent_of_their_mean_size": 13.9}, "RPBE against r²SCAN": {"on_each_member's_sign": {"agree": 8, "disagree": 0}, "on_each_pair's_order": {"agree": 24, "disagree": 0, "too_close_to_tell": 4}, "mean_difference": -0.0263, "mean_absolute_difference_as_percent_of_the_mean_size": 20.8, "mean_absolute_difference_in_changes_between_members_as_percent_of_their_mean_size": 21.1}}}]}